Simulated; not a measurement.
{"property": "segregation of a dopant, solute or vacancy to a planar fault", "host": "Al3Sc", "host_structure": "L1₂", "fault": "superlattice intrinsic stacking fault on (1 1 1), with a shift of 1/3[-1 -1 2]", "guest": "a vacancy of Al", "series": ["Guests on sites of Al at the superlattice intrinsic stacking fault on (1 1 1), with a shift of 1/3[-1 -1 2] in L1₂ Al3Sc"], "definition": "A segregation energy is that of the cell with the guest at a site, less that with it at the reference, 10.6 Å from the fault's middle. A negative one means that the fault binds the guest.", "method": "r²SCAN, with plane waves and PAW, in a fixed periodic cell of 120 sites, in which the faults lie 24 Å apart and the guest 10.0 Å from its images. The learned potential PET-MAD, which knows no charge, relaxed 15 starts, with the guest or its neighbours pushed off each site. r²SCAN relaxed every atom, from each ideal site, keeping each start's symmetry. The plane waves faded out smoothly about a cutoff of 330 eV, with Gaussian smearing of 0.2 eV, and energies are taken to zero width. It was relaxed on 3×3×1 k-points, and its energy is on 7×7×2. The DFT code's search for lower electronic states ran on each final structure, on the coarser mesh, and included magnetic ones. PBEsol and RPBE repeated the main sites as single points on r²SCAN's structures, at 300 and 300 eV. The structures were scaled by 0.996 for PBEsol and 1.013 for RPBE, which brings the pure host to that functional's own volume. There is no spin–orbit coupling, and no vibration or temperature. Neighbours are listed out to 3.53 Å, or to 1.22 times the nearest one's distance if that is more.", "known_errors": "These segregation energies haven't been checked against measurements. Wider or longer cells, or denser k-meshes, moved the energies of ten substitutional solutes in nonmagnetic elemental metals by 0.005 eV (5%) on average, and at most by 0.02. Larger cells weren't tried in compounds. A search with three times the starts and no symmetry changed one of 13 cases drawn at random, none of them an interstitial, by over 0.01 eV. That was Ni in TiN, by 0.06, which can leave its site in several directions. A metal's expansion is an estimate, corrected by the finer mesh's stress and a guessed stiffness, and can differ by 0.05 Å from its relaxed structure's.", "doubts": ["Some of these results are doubtful; see the notes after them."], "segregation_energy_on_the_site_nearest_the_fault's_middle_eV": {"r2SCAN": -0.248, "PBEsol": -0.224, "RPBE": -0.206}, "agreement": "The methods agree on the sign. They span 0.042, or 19% of their mean size.", "sites": [{"height_ang": 1.16, "segregation_energy_eV": {"r2SCAN": -0.248, "PBEsol": -0.224, "RPBE": -0.206}, "r2SCAN": {"without_the_guest": {"neighbours_ang": "2 Al at 2.744, 2 Al at 2.832, 2 Al at 2.854, 2 Sc at 2.891, 1 Sc at 2.910, 1 Sc at 2.919, 2 Al at 3.036", "bader_charge_e": -0.47}, "neighbours_ang": "1 Al at 2.679, 1 Al at 2.684, 2 Al at 2.806, 1 Al at 2.815, 1 Al at 2.820, 1 Sc at 2.878, 1 Sc at 2.897, 2 Sc at 2.903, 2 Al at 3.044", "segregation_on_the_coarser_mesh_eV": -0.281}}, {"height_ang": 3.5, "segregation_energy_eV": {"r2SCAN": -0.053, "PBEsol": -0.045, "RPBE": -0.041}, "r2SCAN": {"without_the_guest": {"neighbours_ang": "2 Al at 2.854, 2 Al at 2.877, 1 Sc at 2.881, 2 Al at 2.886, 3 Sc at 2.890, 2 Al at 2.903", "bader_charge_e": -0.37}, "neighbours_ang": "2 Al at 2.829, 4 Al at 2.855, 2 Al at 2.875, 1 Sc at 2.876, 2 Sc at 2.889, 1 Sc at 2.892", "segregation_on_the_coarser_mesh_eV": -0.084}}, {"height_ang": 5.86, "segregation_energy_eV": {"r2SCAN": -0.008}, "r2SCAN": {"without_the_guest": {"neighbours_ang": "6 Al at 2.888, 4 Sc at 2.892, 2 Al at 2.891", "bader_charge_e": -0.43}, "neighbours_ang": "3 Al at 2.858, 2 Al at 2.864, 3 Al at 2.868, 3 Sc at 2.893, 1 Sc at 2.898", "segregation_on_the_coarser_mesh_eV": -0.046}}, {"height_ang": 8.22, "segregation_energy_eV": {"r2SCAN": -0.029}, "r2SCAN": {"without_the_guest": {"neighbours_ang": "8 Al at 2.890, 3 Sc at 2.891, 1 Sc at 2.902", "bader_charge_e": -0.42}, "neighbours_ang": "5 Al at 2.862, 3 Al at 2.866, 3 Sc at 2.894, 1 Sc at 2.906", "segregation_on_the_coarser_mesh_eV": -0.045}}, {"height_ang": 10.58, "role": "the reference", "stands_at_eV": 0.0, "r2SCAN": {"without_the_guest": {"neighbours_ang": "8 Al at 2.891, 4 Sc at 2.890", "bader_charge_e": -0.42}, "neighbours_ang": "4 Al at 2.862, 4 Al at 2.865, 3 Sc at 2.893, 1 Sc at 2.897"}}], "relaxation_volume_at_the_reference_from_the_cell's_pressure_r2SCAN_ang3": -1.1, "clean_fault_r2SCAN": {"energy_mJ_per_m2": 224, "expansion_along_the_normal_ang": -0.08, "volume_for_each_site_ang3": 17.03}, "perfect_crystal_r2SCAN": {"space_group": "Pm-3m (221)", "unstrained_cell_to_which_the_indices_refer": {"a_ang": 4.087, "b_ang": 4.087, "c_ang": 4.087, "alpha": 90.0, "beta": 90.0, "gamma": 90.0}, "bulk_modulus_at_fixed_shape_and_sites_GPa": 94}, "structures_r2SCAN": {"about": "The atoms are those nearest the guest, in Å from it, with z along the fault's normal.", "cell_ang": [[8.669, -5.005, 0.0], [0.0, 10.01, 0.0], [-2.89, -1.668, 23.551]], "at_a_height_of_1.16_ang": ["Al -2.679 -0.024 -0.003", "Al -1.322 2.336 -0.003", "Al -1.354 -0.788 -2.326", "Al 0.007 1.567 -2.327", "Al 0.068 1.605 2.311", "Al -1.359 -0.866 2.315", "Sc 1.512 -0.872 -2.288", "Sc 1.527 2.461 -0.031", "Sc -1.371 -2.558 -0.033", "Sc 1.516 -0.879 2.315", "Al 3.042 -0.017 0.002", "Al 1.535 -2.631 0.002", "Al -2.742 1.583 -2.359", "Al -2.815 1.623 2.354", "Al 2.937 1.614 2.327", "Al 0.068 -3.356 2.326", "Al 3.019 1.567 -2.332", "Al 0.152 -3.400 -2.333", "Al 0.079 -0.043 -4.675", "Sc -4.211 2.428 -0.023", "Sc -1.355 4.129 -2.313", "Sc -1.365 4.127 2.328", "Sc -4.260 -0.886 2.326", "Sc -1.372 0.792 4.688", "Al -2.808 -3.380 2.336", "Al 1.516 0.791 4.689", "Al 0.073 -1.710 4.690", "Al 0.165 -5.006 0.001", "Al 4.409 -0.811 -2.345", "Al 1.528 4.216 -2.344"], "at_the_reference": ["Al 1.437 0.812 -2.336", "Al 2.861 -0.008 -0.006", "Al 0.013 -1.653 -2.336", "Al -0.015 1.653 2.338", "Al -1.441 -0.815 2.338", "Al -2.865 0.008 0.009", "Al 1.439 -2.478 -0.005", "Al -1.441 2.478 0.007", "Sc -1.446 0.834 -2.361", "Sc 1.446 2.506 0.001", "Sc -1.447 -2.506 0.000", "Sc 1.443 -0.834 2.370", "Al 2.860 1.658 2.344", "Al 0.002 3.307 -2.341", "Al -2.865 -1.657 -2.342", "Al -0.006 -3.308 2.343", "Al 2.907 -1.680 -2.373", "Al -2.913 1.681 2.376", "Al 0.001 1.659 -4.715", "Al 2.885 -3.333 2.359", "Al -1.438 -0.834 -4.716", "Al -2.887 3.333 -2.357", "Al 2.893 3.334 -2.355", "Al 1.435 0.837 4.720", "Al -0.007 -1.661 4.720", "Al 4.333 2.502 0.001", "Sc 4.333 -2.502 0.000", "Al -2.895 -3.335 2.356", "Al -0.001 -5.005 0.003", "Sc -1.455 0.839 4.719"]}, "notes_on_the_results": {"doubts": ["The two farthest sites differ by 0.029 eV, or 12% of the largest energy near the fault, so the reference is that uncertain."]}, "run_times": ["r²SCAN relaxation of the perfect crystal, in the DFT code (4 atoms): 14 s on 8 vCPUs (AMD EPYC).", "a search of a boundary's structures on the learned potential PET-MAD (40 atoms): 38 s on 16 vCPUs (Intel Xeon).", "r²SCAN relaxation of a fault, with single points of it and of the perfect crystal, in the DFT code (40 atoms): 290 s on 16 vCPUs (AMD EPYC).", "a search of a guest's sites and forms on the learned potential PET-MAD (120 atoms): 36 s on 16 vCPUs (AMD EPYC).", "r²SCAN runs of the wide cell without a guest, in the DFT code, 2 runs (120 atoms): 127 to 310 s each on 16 vCPUs (AMD EPYC, Intel Xeon).", "r²SCAN relaxation and single point of a guest at one site, in the DFT code, 5 runs (119 atoms): 286 to 380 s each on 16 vCPUs (AMD EPYC).", "PBEsol search for the perfect crystal's volume, in the DFT code (4 atoms): 5 s on 8 vCPUs (AMD EPYC).", "PBEsol single points on r²SCAN's structures, in the DFT code, 3 runs (119 atoms): 134 to 153 s each on 16 vCPUs (AMD EPYC).", "RPBE search for the perfect crystal's volume, in the DFT code (4 atoms): 6 s on 8 vCPUs (AMD EPYC).", "RPBE single points on r²SCAN's structures, in the DFT code, 3 runs (119 atoms): 143 to 273 s each on 16 vCPUs (AMD EPYC)."]}